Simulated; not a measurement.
{"material": "P4₂/mnm TaO₂(100) on I4/mmm Sr₄As₂O(001)", "family": "metals on semiconductors and insulators", "design": {"substrate": "Sr4As2O", "film": "TaO2", "fit": 1}, "method": "One abrupt interface between two stoichiometric slabs in vacuum, at 0 K, with the film strained to the substrate. Indices are on the axes of each space group's standard setting. Each crystal was relaxed beforehand in r²SCAN+rVV10 in VASP. The learned potential PET-MAD ranked its faces and endings, and with D3 chose the arrangement, and but for magnetic metals and some other magnets set the film's thinning and inner displacements and each slab's far face, which DFT holds as they are. r²SCAN+rVV10 in our DFT code (PAW, 480 eV, dipole correction) relaxed up to 6 Å on each side of the interface, and the same atoms of each slab alone, for up to three pairs of endings. The values are those of the pair with the highest work of separation less the cost of its two cuts, which is the potential's less what the bare slabs gain in DFT. Band edges are those of the unstrained bulk crystals in HSE06, plus any spin–orbit shift from r²SCAN in VASP, lined up by the atoms' potentials in each slab's middle, and followed to the interface along any field there.", "check_against_measurements": {"summary": "The barriers were compared with published measurements on 249 pairs, whatever face was measured and with a pair's two barriers related by its measured gap, and were 0.45 eV off for electrons and 0.53 for holes (root mean square), with the largest misses on wide gaps. Their differences between two substrates under one metal beat predicting none, though for electrons only narrowly without the gaps of over 5 eV, but those between two metals on one substrate didn't: they were 0.44 eV off against 0.38, though 70% of those measured at 0.2 eV or more had the right sign. The works were compared with those of 62 pairs, mostly from liquid drops on ceramics or glass and then raised by 28% (the median by which the solid metals' calculated surface energies exceed their liquids' measured surface tensions), and were 0.76 J/m² too high on average, most of all on nitrides, SiC and diamond, and their differences were worse than predicting none (1.04 against 0.54 J/m²). The dipole is unchecked. Where two metals' barriers were calculated to differ by 0.65 eV or more, the measured difference was typically a third of that, so a ranking of metals is the calculation's, and may not hold in real contacts. The 25 electron barriers that were calculated at 0.6 eV or less, with 1.5 eV or more for holes, were 0.5 eV too low on average. About a fifth of the library was added after this comparison: most of its magnets, ordered alloys and semimetals, every crystal of over 24 atoms, and those with Pr, Nd or a noble gas. Eleven electron barriers with those metals, seven of them Cr's, were then 0.77 eV off, or 0.43 without Cr on BN, which was 2.2 eV too low. Three more were stopped unfinished.", "properties": {"electron barrier": {"bar": "missed, with an error in a change of substrate of 0.63 eV, against a bar of 0.40 and 1.31 for predicting no change", "least_change_taken_as_resolved": "0.65 eV"}, "hole barrier": {"bar": "missed, with an error in a change of substrate of 0.80 eV, against a bar of 0.40 and 1.71 for predicting no change", "least_change_taken_as_resolved": "0.8 eV"}}, "failed": {"a barrier's change between two metals on one substrate": "an error of 0.44 eV, against a bar of 0.40 and 0.38 for predicting no change", "work of separation": "an error in a change of 1.04 J/m², against a bar of 0.45 and 0.54 for predicting no change"}}, "known_limit": "Against measurements of liquid metals on crystals with a gap, this method's works of separation did worse than predicting no change. They are those of ideal, clean faces, and can be many times the measured ones, above all on diamond, SiC and nitrides. Our DFT code often warns that a k-mesh, which is shifted off Γ, lacks the crystal's symmetry. For 107 bulk crystals with that warning, the HSE06 gaps were within 0.1 eV of VASP's. Its effect on the slabs is untested.", "warnings": ["Nothing tests how far the two crystals would react in time, or whether this interface could be grown. Other faces, endings or oxygen contents can give very different values."], "caution": "Some of these results are doubtful; see the notes after them.", "substrate": {"formula": "Sr4As2O", "space_group": "I4/mmm", "lattice_lengths_A": [4.839, 4.839, 16.302], "face": "(001)", "cells_in_the_ending": 1, "outer_planes_before_relaxing": "Sr, As at 0.6 Å, Sr₂O at 2.8 Å", "on_the_relaxed_bare_face": "each element's outermost atom lies at a depth of 0.0 Å for Sr, 0.5 Å for As and 2.6 Å for O", "hse06_gap_eV": 1.75, "r2scan_rvv10_gap_without_spin_orbit_coupling_eV": 1.52, "spin_orbit_coupling_included": true, "bare_ionisation_energy_eV": 3.72, "bare_electron_affinity_eV": 1.97}, "film": {"formula": "TaO2", "space_group": "P4_2/mnm", "lattice_lengths_A": [4.948, 4.948, 2.853], "face": "(100)", "cells_in_the_ending": 1, "outer_planes_before_relaxing": "O, Ta at 1.1 Å, O at 2.1 Å, O at 2.5 Å", "on_the_relaxed_bare_face": "each element's outermost atom lies at a depth of 0.0 Å for O and 1.4 Å for Ta", "note": "The lattice lengths are the unstrained crystal's, and the bare levels the strained film's.", "bare_work_function_eV": 4.27}, "fit": "5 cells of TaO₂(100) on 3 of Sr₄As₂O(001), with [010] along [010], in 70.2 Å² and 138 atoms; the film is strained by +1.8% and −2.2% in the plane and +0.5% along its normal", "values": {"electron_barrier_eV": 0.74, "hole_barrier_eV": 1.01, "work_of_separation_J_per_m2": 1.21, "shortest_distance_across_A": 2.33, "interface_dipole_eV": 1.56}, "standard_errors": {}, "definitions": {"electron_barrier_eV": "The substrate's conduction edge less the Fermi level.", "hole_barrier_eV": "The Fermi level less the substrate's valence edge.", "work_of_separation_J_per_m2": "The energy to part the interface into two relaxed slabs, with the film still strained.", "shortest_distance_across_A": "The shortest distance between an atom of the substrate and one of the film.", "interface_dipole_eV": "How far joining raises the film's levels against the substrate's, from where a common vacuum level puts them."}, "search": ["the learned potential PET-MAD, with D3's dispersion, relaxed 32 placings, and has a work of separation of 1.12 J/m² for this one", "Sr₄As₂O ends, before relaxing and in one cell of its face, in Sr, As at 0.6 Å, Sr₂O at 2.8 Å", "TaO₂ ends, before relaxing and in one cell of its face, in O, Ta at 1.1 Å, O at 2.1 Å, O at 2.5 Å"], "other_endings": [], "bonding": "shortest distance across 2.33 Å (O–Sr, the film's atom first); contacts within 1.17 times their covalent radii and 0.7 Å of both atoms' shortest: O–Sr 8.5 per nm² at 2.33–2.61 Å, Ta–As 1.4 per nm² at 2.48 Å", "structure": {"cell_A": [[4.839, 0.0, 0.0], [0.0, 14.517, 0.0], [0.0, 0.0, 50.4]], "symbols": "Sr As Sr Sr O As Sr Sr As Sr Sr O As Sr Sr As Sr Sr O As Sr Sr As Sr Sr O As Sr Sr As Sr Sr O As Sr Sr As Sr Sr O As Sr Sr As Sr Sr O As Sr Sr As Sr Sr O As Sr Sr As Sr Sr O As Sr O Ta O O Ta O O Ta O O Ta O O Ta O O Ta O O Ta O O Ta O O Ta O O Ta O O Ta O O Ta O O Ta O O Ta O O Ta O O Ta O O Ta O O Ta O O Ta O O Ta O O Ta O O Ta O O Ta O O Ta O O Ta O", "substrate_atoms": 63, "positions_from_the_learned_potential_A": [[0.0, 0.01, 7.52], [2.42, 2.41, 8.06], [2.42, 14.52, 10.25], [4.84, 2.42, 10.25], [4.84, 14.52, 10.13], [2.42, 2.42, 12.51], [4.84, 4.84, 13.12], [2.42, 2.42, 15.62], [0.0, 0.0, 16.23], [0.0, 2.42, 18.45], [2.42, 0.0, 18.45], [2.42, 2.42, 18.45], [0.0, 0.0, 20.66], [2.42, 2.42, 21.27], [0.0, 0.0, 23.77], [2.42, 2.42, 24.38], [2.42, 0.07, 26.66], [4.83, 2.38, 26.46], [0.01, 14.5, 26.28], [2.34, 2.55, 28.64], [4.64, 4.64, 29.14], [0.0, 4.85, 7.52], [2.42, 7.25, 8.06], [2.42, 4.84, 10.25], [4.84, 7.26, 10.25], [4.84, 4.84, 10.13], [2.42, 7.26, 12.51], [4.84, 9.68, 13.12], [2.42, 7.26, 15.62], [0.0, 4.84, 16.23], [0.0, 7.26, 18.45], [2.42, 4.84, 18.45], [2.42, 7.26, 18.45], [0.0, 4.84, 20.66], [2.42, 7.26, 21.27], [0.0, 4.84, 23.77], [2.42, 7.26, 24.38], [2.38, 4.82, 26.47], [4.83, 7.23, 26.62], [4.8, 4.84, 26.48], [2.43, 7.1, 29.0], [4.82, 9.47, 29.49], [0.0, 9.68, 7.52], [2.42, 12.09, 8.06], [2.42, 9.68, 10.25], [4.84, 12.1, 10.25], [4.84, 9.68, 10.13], [2.42, 12.1, 12.51], [4.84, 14.52, 13.12], [2.42, 12.1, 15.62], [0.0, 9.68, 16.23], [0.0, 12.1, 18.45], [2.42, 9.68, 18.45], [2.42, 12.1, 18.45], [0.0, 9.68, 20.66], [2.42, 12.1, 21.27], [0.0, 9.68, 23.77], [2.42, 12.1, 24.38], [2.44, 9.68, 26.62], [0.06, 12.16, 26.64], [0.03, 9.67, 26.84], [2.81, 12.22, 28.93], [4.36, 0.74, 30.11], [1.88, 4.99, 42.88], [1.43, 3.54, 41.67], [0.16, 4.99, 41.0], [2.71, 3.53, 40.28], [3.89, 4.98, 39.29], [0.2, 3.53, 38.33], [2.58, 4.99, 37.82], [1.49, 3.53, 36.81], [0.42, 5.02, 35.85], [2.89, 3.67, 35.46], [3.96, 4.93, 34.25], [0.48, 3.6, 33.54], [2.9, 5.2, 32.56], [2.0, 3.4, 32.31], [0.82, 4.81, 31.21], [1.88, 7.89, 42.88], [1.43, 6.44, 41.67], [0.16, 7.89, 41.0], [2.71, 6.44, 40.28], [3.89, 7.89, 39.29], [0.2, 6.43, 38.33], [2.58, 7.89, 37.82], [1.49, 6.44, 36.81], [0.41, 7.86, 35.86], [2.88, 6.46, 35.23], [3.98, 7.97, 34.29], [0.33, 6.46, 33.38], [2.9, 7.73, 32.57], [1.51, 6.48, 31.71], [0.69, 8.17, 31.39], [1.88, 10.8, 42.88], [1.43, 9.35, 41.67], [0.16, 10.8, 41.0], [2.71, 9.34, 40.28], [3.89, 10.79, 39.29], [0.2, 9.34, 38.33], [2.58, 10.79, 37.82], [1.49, 9.34, 36.81], [0.34, 10.78, 35.95], [2.87, 9.26, 35.47], [3.94, 10.63, 34.32], [0.54, 9.37, 33.65], [3.18, 11.0, 32.42], [1.96, 9.44, 32.41], [0.94, 10.8, 31.27], [1.88, 13.7, 42.88], [1.43, 12.25, 41.67], [0.16, 13.7, 41.0], [2.71, 12.24, 40.28], [3.89, 13.69, 39.29], [0.2, 12.24, 38.33], [2.58, 13.7, 37.82], [1.49, 12.24, 36.81], [0.26, 13.72, 36.01], [2.8, 12.16, 35.21], [4.03, 13.51, 34.39], [0.32, 12.21, 33.71], [3.11, 13.62, 32.56], [2.06, 12.31, 31.31], [0.96, 13.82, 31.39], [1.88, 2.09, 42.88], [1.43, 0.64, 41.67], [0.16, 2.09, 41.0], [2.71, 0.63, 40.28], [3.89, 2.08, 39.29], [0.2, 0.63, 38.33], [2.58, 2.08, 37.82], [1.49, 0.63, 36.81], [0.34, 2.1, 35.92], [2.63, 0.6, 34.9], [3.85, 2.27, 34.26], [0.19, 0.6, 33.78], [3.43, 1.89, 32.23], [1.82, 0.66, 32.77], [1.06, 1.88, 31.49]], "relaxed_positions_A": [[0.0, 0.01, 7.52], [2.42, 2.41, 8.06], [2.42, 14.52, 10.25], [4.84, 2.42, 10.25], [4.84, 14.52, 10.13], [2.42, 2.42, 12.51], [4.84, 4.84, 13.12], [2.42, 2.42, 15.62], [0.0, 0.0, 16.23], [0.0, 2.42, 18.45], [2.42, 0.0, 18.45], [2.42, 2.42, 18.45], [0.0, 0.0, 20.66], [2.42, 2.42, 21.27], [0.0, 0.0, 23.77], [2.42, 2.42, 24.38], [2.41, 0.07, 26.67], [4.83, 2.38, 26.52], [-0.0, 14.5, 26.28], [2.34, 2.59, 28.68], [4.66, 4.74, 29.15], [0.0, 4.85, 7.52], [2.42, 7.25, 8.06], [2.42, 4.84, 10.25], [4.84, 7.26, 10.25], [4.84, 4.84, 10.13], [2.42, 7.26, 12.51], [4.84, 9.68, 13.12], [2.42, 7.26, 15.62], [0.0, 4.84, 16.23], [0.0, 7.26, 18.45], [2.42, 4.84, 18.45], [2.42, 7.26, 18.45], [0.0, 4.84, 20.66], [2.42, 7.26, 21.27], [0.0, 4.84, 23.77], [2.42, 7.26, 24.38], [2.39, 4.82, 26.47], [4.84, 7.24, 26.54], [4.81, 4.84, 26.42], [2.42, 7.14, 28.81], [4.79, 9.26, 29.47], [0.0, 9.68, 7.52], [2.42, 12.09, 8.06], [2.42, 9.68, 10.25], [4.84, 12.1, 10.25], [4.84, 9.68, 10.13], [2.42, 12.1, 12.51], [4.84, 14.52, 13.12], [2.42, 12.1, 15.62], [0.0, 9.68, 16.23], [0.0, 12.1, 18.45], [2.42, 9.68, 18.45], [2.42, 12.1, 18.45], [0.0, 9.68, 20.66], [2.42, 12.1, 21.27], [0.0, 9.68, 23.77], [2.42, 12.1, 24.38], [2.44, 9.64, 26.63], [0.05, 12.15, 26.67], [0.02, 9.69, 26.75], [2.79, 12.21, 29.03], [4.22, 0.69, 30.2], [1.74, 4.84, 43.03], [1.29, 3.39, 41.82], [0.02, 4.84, 41.15], [2.58, 3.38, 40.43], [3.76, 4.84, 39.44], [0.06, 3.38, 38.48], [2.44, 4.84, 37.98], [1.36, 3.39, 36.96], [0.27, 4.87, 36.01], [2.7, 3.59, 35.63], [3.81, 4.74, 34.44], [0.28, 3.43, 33.62], [2.71, 5.05, 32.78], [1.88, 3.21, 32.47], [0.68, 4.71, 31.31], [1.74, 7.75, 43.03], [1.29, 6.3, 41.82], [0.02, 7.74, 41.15], [2.58, 6.29, 40.43], [3.76, 7.74, 39.44], [0.06, 6.29, 38.48], [2.44, 7.74, 37.98], [1.36, 6.29, 36.96], [0.31, 7.74, 35.96], [2.74, 6.35, 35.44], [3.8, 7.88, 34.48], [0.18, 6.31, 33.61], [2.71, 7.59, 32.78], [1.27, 6.31, 32.07], [0.59, 7.93, 31.41], [1.74, 10.65, 43.03], [1.29, 9.2, 41.82], [0.02, 10.65, 41.15], [2.58, 9.19, 40.43], [3.76, 10.64, 39.44], [0.06, 9.19, 38.48], [2.44, 10.65, 37.98], [1.36, 9.19, 36.96], [0.24, 10.61, 36.04], [2.76, 9.12, 35.66], [3.79, 10.5, 34.41], [0.34, 9.19, 33.65], [3.02, 10.9, 32.51], [1.82, 9.32, 32.5], [0.87, 10.64, 31.26], [1.74, 13.55, 43.03], [1.29, 12.1, 41.82], [0.02, 13.55, 41.15], [2.58, 12.09, 40.43], [3.76, 13.55, 39.44], [0.06, 12.09, 38.48], [2.44, 13.55, 37.98], [1.36, 12.1, 36.96], [0.14, 13.57, 36.11], [2.68, 12.03, 35.42], [3.93, 13.26, 34.49], [0.31, 12.06, 33.75], [2.94, 13.45, 32.71], [1.96, 12.18, 31.36], [0.85, 13.7, 31.45], [1.74, 1.94, 43.03], [1.29, 0.49, 41.82], [0.02, 1.94, 41.15], [2.58, 0.48, 40.43], [3.76, 1.93, 39.44], [0.06, 0.48, 38.48], [2.44, 1.94, 37.98], [1.36, 0.48, 36.96], [0.18, 1.97, 36.06], [2.5, 0.39, 34.99], [3.7, 2.11, 34.43], [0.03, 0.41, 33.89], [3.26, 1.68, 32.42], [1.64, 0.46, 32.9], [0.96, 1.72, 31.59]], "largest_force_eV_per_A": 0.07}, "notes_on_the_results": {"warnings": ["The joined cell has rearranged, moving an atom of Sr in Sr₄As₂O by 1.2 Å, and another search could end elsewhere.", "The crystals have begun to react or mix, and the values include that. These atoms have lost at least half of their shortest bonds to their own crystal, and are bonded to the other: 1 Sr of Sr₄As₂O (from O to O)."]}, "run_times": ["structure search with the learned potential PET-MAD and D3 (138 atoms): 232 s on 16 vCPUs (Intel Xeon).", "r²SCAN+rVV10 potentials and edges of a bulk crystal in our DFT code (7 atoms): 9 s on 16 vCPUs (Intel Xeon).", "HSE06 band edges of a bulk crystal in our DFT code (7 atoms): 8 s on 16 vCPUs (AMD EPYC).", "r²SCAN+rVV10 relaxation of a slab in our DFT code, 3 runs (63 to 138 atoms): 101 to 1,820 s each on 16 vCPUs (AMD EPYC, Intel Xeon).", "r²SCAN+rVV10 single point of a slab in our DFT code, 3 runs (63 to 138 atoms): 66 to 597 s each on 16 vCPUs (Intel Xeon)."]}